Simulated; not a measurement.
{"formula": "Cu4Hf7S16", "space_group": "R3m", "property": "orbital make-up of the electronic states", "method": {"name": "r²SCAN, with Löwdin's projections of the states", "program": "our DFT code", "known_error": "In our tests on 61 crystals, our DFT code and VASP agreed within 0.05 eV on a centre and 1 point on a share nine times in ten, but another choice of orbitals often changes a share by 10 to 60% of itself, and typically moves a centre by 0.1 eV, or by 0.3 for an early metal's d and 0.7 for a metal's p."}, "notes": ["Our DFT code projects the states on free atoms' orbitals, made orthogonal by Löwdin's method, and our own script averages over energy, so counts and shares are approximate.", "A shell's centre is the mean energy of the middle 80% of its filled states, over all its element's atoms, and its marks are the means around their 10% and 90% points. Its count includes its share of the bonds, so a formally empty shell has one too.", "Energies are from the valence-band top, and states are counted down to −12 eV, or −17 for Hf 5d and S 3p. A shell may have gaps between its marks, so its centre is a mean and needn't be a level. Weight in a distant band can pull a mark far out, and the centre too.", "The shares of the highest filled and the lowest empty state are means over any states that are degenerate with them. Those within 0.3 eV can differ, since a flatter band nearby can outweigh that state.", "The rest of the states lies in shells that aren't named, such as most elements' outer s, or in no orbital, as between the atoms. Most metals' empty p shells aren't projected on, so their neighbours' counts and shares take in part of that weight.", "These states are calculated without spin–orbit coupling, which would split Hf 5d.", "The remaining notes are on the crystal's structure and ground state.", "r²SCAN puts Cu's and Ag's filled d levels too high, so such a compound's gap is typically 0.6 to 1.1 eV too narrow, and can close."], "structure": {"cell": {"a": 7.366, "c": 35.621}, "sites": [["Cu", "3a", 0, 0, 0], ["Cu", "3a", 0, 0, 0.1188], ["Cu", "3a", 0, 0, 0.287], ["Cu", "3a", 0, 0, 0.6202], ["Hf", "3a", 0, 0, 0.81], ["Hf", "9b", 0.1614, 0.8386, 0.3892], ["Hf", "9b", 0.1675, 0.8325, 0.8927], ["S", "3a", 0, 0, 0.1845], ["S", "3a", 0, 0, 0.4305], ["S", "3a", 0, 0, 0.6841], ["S", "3a", 0, 0, 0.9334], ["S", "9b", 0.1601, 0.8399, 0.7656], ["S", "9b", 0.1677, 0.8323, 0.2634], ["S", "9b", 0.1705, 0.8295, 0.0176], ["S", "9b", 0.1742, 0.8258, 0.5175]], "relaxed_in": "r²SCAN", "starting_structure": "a guess, made by putting other elements into another crystal's structure, and relaxing or resizing it with learned potentials"}, "values": {"filled_shells": {"Cu 3d": {"electrons_per_atom": 9.7, "centre_eV": -1.68, "lower_mark_eV": -3.7, "upper_mark_eV": -0.6}, "Hf 5d": {"electrons_per_atom": 2.6, "centre_eV": null, "lower_mark_eV": null, "upper_mark_eV": -1.4}, "S 3p": {"electrons_per_atom": 4.7, "centre_eV": -3.31, "lower_mark_eV": -5.1, "upper_mark_eV": -1.2}}, "shares_within_0.3_eV_of_the_valence_band_top_percent": {"S 3p": 47, "Cu 3d": 42, "Hf 5d": 8, "the rest": 3}, "shares_within_0.3_eV_of_the_conduction_band_bottom_percent": {"Hf 5d": 60, "S 3p": 16, "Cu 3d": 5, "the rest": 19}, "shares_of_the_highest_filled_state_percent": {"S 3p": 56, "Cu 3d": 39, "Hf 5d": 2, "the rest": 3}, "shares_of_the_lowest_empty_state_percent": {"Hf 5d": 60, "S 3p": 14, "Cu 3d": 5, "the rest": 22}}, "ground_state": {"method": "r²SCAN", "program": "our DFT code", "energy_above_hull_meV_per_atom": 0, "magnetic_order": "none"}, "notes_on_the_results": {"notes": ["Part of Hf 5d lies far down, among the s bands, which pull its lower mark down to −12.0 eV, and can pull its centre too, which comes out at −4.35 eV, so neither is given as a value."]}, "run_times": {"this_property": ["Our DFT code, r²SCAN single point with density of states (27 atoms, 5×5×5 k-mesh, 9×9×9 k-mesh for the density of states): 3.0 min on 16 vCPUs (AMD EPYC)."]}}